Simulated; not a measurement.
{"series": "Pairs of S on a site of P with a defect on a site of Ga in zinc-blende GaP, at the charge 0", "what_changes": "the partner", "about": "These values are gathered from the members' own records, and the series may have further members that aren't given here. A pair of members is compared in the methods that have both. The methods disagree on it if two put it in opposite orders, each by more than any stated margin, and it's otherwise too close to tell if one is within that margin. Signs are counted likewise. A percentage is null where the mean size is within the margin. Agreement between methods doesn't show that they're right.", "quantities": [{"quantity": "the relaxation volume, in Å³", "methods_and_checks": ["Plane-wave PAW DFT, from supercells' stresses, with each method on its own lattice. Against measurements, and as a share of their mean size, HSE06 missed the volumes of 12 dopants in Si, Ge, GaAs and diamond by 20% on average, the pressure shifts of 16 levels in Si, Ge, GaAs and InP by 19%, and the traceless dipoles of 6 defects in Si and diamond by 26%, with every clear sign right. Most of those levels' shifts are largely the band's own. No other host was checked, and so no oxide or nitride."], "members": [{"member": "Cd on a site of Ga", "HSE06": 9.3, "DD-r²SCAN": 9.3, "r²SCAN": 9.5}, {"member": "Mg on a site of Ga", "HSE06": 6.8, "DD-r²SCAN": 7.0, "r²SCAN": 7.2}, {"member": "Zn on a site of Ga", "HSE06": 0.4, "DD-r²SCAN": 0.0, "r²SCAN": -0.2}, {"member": "a vacancy of Ga", "HSE06": -7.6, "DD-r²SCAN": -7.6, "r²SCAN": -8.1}], "agreement": {"margin": 0.7, "all methods": {"on_each_member's_sign": {"agree": 3, "disagree": 0, "too_close_to_tell": 1}, "on_each_pair's_order": {"agree": 6, "disagree": 0}}, "DD-r²SCAN against HSE06": {"on_each_member's_sign": {"agree": 3, "disagree": 0, "too_close_to_tell": 1}, "on_each_pair's_order": {"agree": 6, "disagree": 0}, "mean_difference": -0.05, "mean_absolute_difference_as_percent_of_the_mean_size": 2.5, "mean_absolute_difference_in_changes_between_members_as_percent_of_their_mean_size": 3.2}, "r²SCAN against HSE06": {"on_each_member's_sign": {"agree": 3, "disagree": 0, "too_close_to_tell": 1}, "on_each_pair's_order": {"agree": 6, "disagree": 0}, "mean_difference": -0.125, "mean_absolute_difference_as_percent_of_the_mean_size": 7.1, "mean_absolute_difference_in_changes_between_members_as_percent_of_their_mean_size": 6.5}}}]}